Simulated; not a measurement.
{"material": "Fm-3m SnTe(100) on Pbca HfO₂(001)", "family": "junctions of semiconductors and insulators", "design": {"substrate": "HfO2 Pbca", "film": "SnTe", "fit": 1}, "method": "One abrupt interface between two stoichiometric slabs in vacuum, at 0 K, with the film strained to the substrate. Indices are on the axes of each space group's standard setting. Each crystal was relaxed beforehand in r²SCAN+rVV10 in VASP. The learned potential PET-MAD ranked its faces and endings, and with D3 chose the arrangement, and but for magnetic metals and some other magnets set the film's thinning and inner displacements and each slab's far face, which DFT holds as they are. r²SCAN+rVV10 in our DFT code (PAW, 480 eV, dipole correction) relaxed up to 6 Å on each side of the interface, and the same atoms of each slab alone, for up to three pairs of endings. The values are those of the pair with the highest work of separation less the cost of its two cuts, which is the potential's less what the bare slabs gain in DFT. Band edges are those of the unstrained bulk crystals in HSE06, plus any spin–orbit shift, lined up by the atoms' potentials in each slab's middle, and followed to the interface along any field there. The spin–orbit shifts of SnTe are HSE06's own, on that build. They're how far the whole zone's edges move, against the mean potential, when the coupling is turned on. The spin–orbit shifts of HfO₂ are from r²SCAN in VASP.", "check_against_measurements": {"summary": "The valence offsets were compared with published measurements on 103 pairs, whatever face was measured, and the conduction offsets on 40, many of them derived from measured gaps. They were 0.91 and 0.93 eV off (root mean square). Half of the valence offsets were within 0.38 eV, but 19 missed by over 1 eV, and the worst by 3.9 eV. Sorted afterwards, those with a face that is said to be made neutral by a partly filled plane, or with a warning of a field, did no better than predicting no change, and those with a gap of over 6 eV were about 1.2 eV off. The work and the dipole are unchecked. About a fifth of the library was added after this comparison: most of its magnets, ordered alloys and semimetals, every crystal of over 24 atoms, and those with Pr, Nd or a noble gas.", "properties": {"valence offset": {"bar": "missed, with a mean error in a change of 0.92 eV, against a bar of 0.35 and 1.76 for predicting no change", "least_change_taken_as_resolved": "0.95 eV"}, "conduction offset": {"bar": "missed, with a mean error in a change of 0.70 eV, against a bar of 0.35 and 1.42 for predicting no change", "least_change_taken_as_resolved": "0.95 eV"}}}, "known_limit": "Our DFT code often warns that a k-mesh, which is shifted off Γ, lacks the crystal's symmetry. For 107 bulk crystals with that warning, the HSE06 gaps were within 0.1 eV of VASP's. Its effect on the slabs is untested.", "warnings": ["Nothing tests how far the two crystals would react in time, or whether this interface could be grown. Other faces, endings or oxygen contents can give very different values."], "caution": "Some of these results are doubtful; see the notes after them.", "substrate": {"formula": "HfO2", "space_group": "Pbca", "lattice_lengths_A": [5.037, 9.968, 5.214], "face": "(001)", "cells_in_the_ending": 1, "outer_planes_before_relaxing": "O₂, O₂ at 0.6 Å, Hf₂ at 1.1 Å, Hf₂ at 1.4 Å (the cut goes through a plane of O₄, and leaves it partly filled, with O₂)", "on_the_relaxed_bare_face": "each element's outermost atom lies at a depth of 0.0 Å for O and 1.0 Å for Hf", "hse06_gap_eV": 5.99, "r2scan_rvv10_gap_without_spin_orbit_coupling_eV": 4.88, "spin_orbit_coupling_included": true, "bare_ionisation_energy_eV": 9.2, "bare_electron_affinity_eV": 3.21}, "film": {"formula": "SnTe", "space_group": "Fm-3m", "lattice_lengths_A": [6.337, 6.337, 6.337], "face": "(100)", "cells_in_the_ending": 1, "outer_planes_before_relaxing": "SnTe, SnTe at 3.2 Å", "on_the_relaxed_bare_face": "each element's outermost atom lies at a depth of 0.0 Å for Te and 0.1 Å for Sn", "note": "The lattice lengths are the unstrained crystal's, and the bare levels the strained film's.", "hse06_gap_eV": null, "r2scan_rvv10_gap_without_spin_orbit_coupling_eV": 0.06, "spin_orbit_coupling_included": true, "bare_ionisation_energy_eV": null, "bare_electron_affinity_eV": null}, "fit": "5 cells of SnTe(100) on 2 of HfO₂(001), with [031] along [010], in 100.4 Å² and 238 atoms; the film is strained by +0.5% and −0.5% in the plane and +0.2% along its normal", "values": {"valence_offset_eV": null, "conduction_offset_eV": null, "work_of_separation_J_per_m2": 0.63, "shortest_distance_across_A": 2.23, "interface_dipole_eV": -0.43, "alignment": null}, "standard_errors": {}, "definitions": {"valence_offset_eV": "The film's valence edge less the substrate's.", "conduction_offset_eV": "The film's conduction edge less the substrate's.", "work_of_separation_J_per_m2": "The energy to part the interface into two relaxed slabs, with the film still strained.", "shortest_distance_across_A": "The shortest distance between an atom of the substrate and one of the film.", "interface_dipole_eV": "How far joining raises the film's levels against the substrate's, from where a common vacuum level puts them."}, "search": ["the learned potential PET-MAD, with D3's dispersion, relaxed 32 placings, and has a work of separation of 0.73 J/m² for this one", "HfO₂ ends, before relaxing and in one cell of its face, in O₂, O₂ at 0.6 Å, Hf₂ at 1.1 Å, Hf₂ at 1.4 Å (the cut goes through a plane of O₄, and leaves it partly filled, with O₂)", "SnTe ends, before relaxing and in one cell of its face, in SnTe, SnTe at 3.2 Å"], "other_endings": [], "bonding": "shortest distance across 2.23 Å (Sn–O, the film's atom first); contacts within 1.17 times their covalent radii and 0.7 Å of both atoms' shortest: Sn–O 3.0 per nm² at 2.23–2.27 Å, Te–Hf 5.0 per nm² at 3.03–3.64 Å", "structure": {"cell_A": [[0.0, 9.968, 0.0], [-10.074, 0.0, 0.0], [0.0, 0.0, 53.76]], "symbols": "O O O O Hf Hf Hf Hf O O O O O O O O Hf Hf Hf Hf O O O O O O O O Hf Hf Hf Hf O O O O O O O O Hf Hf Hf Hf O O O O O O O O Hf Hf Hf Hf O O O O O O O O Hf Hf Hf Hf O O O O O O O O Hf Hf Hf Hf O O O O O O O O Hf Hf Hf Hf O O O O O O O O Hf Hf Hf Hf O O O O O O O O Hf Hf Hf Hf O O O O O O O O Hf Hf Hf Hf O O O O O O O O Hf Hf Hf Hf O O O O O O O O Hf Hf Hf Hf O O O O O O O O Hf Hf Hf Hf O O O O Sn Te Sn Te Sn Te Sn Te Sn Te Sn Te Sn Te Sn Te Sn Te Sn Te Sn Te Sn Te Sn Te Sn Te Sn Te Sn Te Sn Te Sn Te Sn Te Sn Te Sn Te Sn Te Sn Te Sn Te Sn Te Sn Te Sn Te Sn Te Sn Te Sn Te Sn Te Sn Te Sn Te Sn Te Sn Te", "substrate_atoms": 168, "positions_from_the_learned_potential_A": [[-2.42, 4.96, 7.25], [-0.1, 9.94, 7.25], [-2.82, 7.79, 7.51], [-4.73, 2.81, 7.51], [-1.25, 3.78, 8.27], [-1.27, 8.76, 8.28], [-3.48, 6.2, 8.45], [-4.07, 1.21, 8.45], [-2.14, 2.09, 8.86], [-0.37, 7.07, 8.86], [-2.44, 4.78, 9.75], [-5.11, 9.77, 9.75], [-9.98, 4.8, 9.57], [-2.61, 9.78, 9.57], [-4.61, 2.19, 10.21], [-2.94, 7.17, 10.21], [-1.17, 6.12, 10.72], [-1.35, 1.14, 10.73], [-3.74, 3.84, 11.11], [-3.81, 8.82, 11.11], [-0.59, 7.86, 11.6], [-1.93, 2.87, 11.6], [-4.99, 5.19, 12.15], [-2.56, 0.21, 12.15], [-2.47, 5.25, 12.32], [-0.05, 0.27, 12.32], [-3.18, 7.89, 12.9], [-4.37, 2.9, 12.9], [-1.23, 3.84, 13.37], [-1.29, 8.82, 13.37], [-3.81, 6.13, 13.73], [-3.75, 1.15, 13.73], [-1.86, 2.08, 14.19], [-0.66, 7.07, 14.19], [-2.53, 4.75, 14.79], [-5.02, 9.73, 14.79], [-0.01, 4.75, 14.91], [-2.51, 9.73, 14.91], [-4.37, 2.08, 15.51], [-3.18, 7.07, 15.51], [-1.29, 6.13, 15.97], [-1.23, 1.15, 15.97], [-3.75, 3.84, 16.34], [-3.81, 8.82, 16.34], [-0.66, 7.89, 16.8], [-1.86, 2.9, 16.8], [-5.02, 5.22, 17.4], [-2.53, 0.23, 17.4], [-2.51, 5.22, 17.52], [-0.01, 0.23, 17.52], [-3.18, 7.89, 18.12], [-4.37, 2.9, 18.12], [-1.23, 3.84, 18.58], [-1.29, 8.82, 18.58], [-3.81, 6.13, 18.95], [-3.75, 1.15, 18.95], [-1.86, 2.08, 19.41], [-0.66, 7.07, 19.41], [-2.57, 4.72, 20.02], [-4.99, 9.72, 20.02], [-0.04, 4.77, 20.15], [-2.48, 9.75, 20.18], [-4.44, 2.12, 20.73], [-3.12, 7.09, 20.73], [-1.31, 6.11, 21.16], [-1.22, 1.13, 21.18], [-3.87, 3.87, 21.58], [-3.77, 8.82, 21.57], [-0.37, 7.71, 22.13], [-2.1, 2.75, 22.11], [-5.1, 5.24, 22.8], [-2.47, 0.17, 22.74], [-2.58, 5.16, 22.63], [-10.02, 0.18, 22.64], [-2.91, 7.79, 23.42], [-4.64, 2.92, 23.39], [-1.42, 3.74, 23.77], [-1.1, 8.74, 23.76], [-3.76, 6.11, 24.16], [-3.73, 1.3, 23.99], [-2.2, 2.27, 24.82], [-0.34, 7.24, 24.8], [-2.28, 5.01, 25.12], [-5.08, 0.36, 25.11], [-7.45, 4.96, 7.25], [-5.14, 9.94, 7.25], [-7.86, 7.79, 7.51], [-9.77, 2.81, 7.51], [-6.29, 3.78, 8.27], [-6.31, 8.76, 8.28], [-8.52, 6.2, 8.45], [-9.11, 1.21, 8.45], [-7.18, 2.09, 8.86], [-5.41, 7.07, 8.86], [-7.48, 4.78, 9.75], [-0.08, 9.77, 9.75], [-4.94, 4.8, 9.57], [-7.64, 9.78, 9.57], [-9.65, 2.19, 10.21], [-7.98, 7.17, 10.21], [-6.2, 6.12, 10.72], [-6.39, 1.14, 10.73], [-8.78, 3.84, 11.11], [-8.85, 8.82, 11.11], [-5.63, 7.86, 11.6], [-6.97, 2.87, 11.6], [-10.03, 5.19, 12.15], [-7.6, 0.21, 12.15], [-7.5, 5.25, 12.32], [-5.09, 0.27, 12.32], [-8.22, 7.89, 12.9], [-9.41, 2.9, 12.9], [-6.27, 3.84, 13.37], [-6.33, 8.82, 13.37], [-8.84, 6.13, 13.73], [-8.79, 1.15, 13.73], [-6.89, 2.08, 14.19], [-5.7, 7.07, 14.19], [-7.57, 4.75, 14.79], [-10.06, 9.73, 14.79], [-5.05, 4.75, 14.91], [-7.54, 9.73, 14.91], [-9.41, 2.08, 15.51], [-8.22, 7.07, 15.51], [-6.33, 6.13, 15.97], [-6.27, 1.15, 15.97], [-8.79, 3.84, 16.34], [-8.84, 8.82, 16.34], [-5.7, 7.89, 16.8], [-6.89, 2.9, 16.8], [-10.06, 5.22, 17.4], [-7.57, 0.23, 17.4], [-7.54, 5.22, 17.52], [-5.05, 0.23, 17.52], [-8.22, 7.89, 18.12], [-9.41, 2.9, 18.12], [-6.27, 3.84, 18.58], [-6.33, 8.82, 18.58], [-8.84, 6.13, 18.95], [-8.79, 1.15, 18.95], [-6.89, 2.08, 19.41], [-5.7, 7.07, 19.41], [-7.6, 4.73, 20.02], [-10.03, 9.71, 20.02], [-5.08, 4.8, 20.2], [-7.5, 9.78, 20.18], [-9.47, 2.1, 20.74], [-8.15, 7.11, 20.71], [-6.33, 6.19, 21.21], [-6.25, 1.18, 21.21], [-8.81, 3.84, 21.52], [-8.72, 8.87, 21.57], [-5.55, 7.84, 22.1], [-7.03, 2.86, 22.12], [-0.07, 5.12, 22.67], [-7.52, 0.29, 22.78], [-7.6, 5.21, 22.61], [-4.99, 0.21, 22.62], [-7.93, 7.91, 23.33], [-9.62, 2.84, 23.45], [-6.52, 3.88, 23.88], [-6.11, 8.85, 23.91], [-8.96, 6.32, 23.87], [-8.85, 1.17, 24.16], [-7.21, 2.21, 24.82], [-5.18, 7.36, 24.77], [-7.95, 5.1, 25.07], [-0.24, 0.1, 25.12], [-8.33, 5.8, 46.41], [-5.33, 4.78, 46.51], [-5.33, 4.78, 43.49], [-8.36, 5.77, 43.42], [-8.34, 5.78, 40.19], [-5.32, 4.78, 40.19], [-5.32, 4.78, 37.02], [-8.34, 5.78, 37.02], [-8.34, 5.78, 33.84], [-5.32, 4.78, 33.84], [-5.27, 4.75, 30.8], [-8.39, 5.77, 30.74], [-7.88, 5.48, 27.19], [-5.15, 4.51, 26.55], [-4.3, 7.79, 46.41], [-1.3, 6.77, 46.51], [-1.3, 6.78, 43.49], [-4.33, 7.77, 43.42], [-4.31, 7.78, 40.19], [-1.29, 6.78, 40.19], [-1.29, 6.78, 37.02], [-4.31, 7.78, 37.02], [-4.31, 7.78, 33.84], [-1.29, 6.78, 33.84], [-1.22, 6.79, 30.67], [-4.3, 7.79, 30.75], [-4.14, 7.9, 27.71], [-1.3, 6.87, 27.76], [-6.32, 1.81, 46.41], [-3.31, 0.79, 46.51], [-3.31, 0.8, 43.49], [-6.34, 1.78, 43.42], [-6.33, 1.79, 40.19], [-3.3, 0.8, 40.19], [-3.3, 0.8, 37.02], [-6.33, 1.79, 37.02], [-6.33, 1.79, 33.84], [-3.3, 0.8, 33.84], [-3.27, 0.85, 30.65], [-6.34, 1.78, 30.7], [-6.18, 1.46, 26.75], [-3.22, 0.73, 27.7], [-2.29, 3.81, 46.41], [-9.36, 2.78, 46.51], [-9.35, 2.79, 43.49], [-2.31, 3.78, 43.42], [-2.3, 3.79, 40.19], [-9.35, 2.79, 40.19], [-9.35, 2.79, 37.02], [-2.3, 3.79, 37.02], [-2.3, 3.79, 33.84], [-9.35, 2.79, 33.84], [-9.3, 2.79, 30.55], [-2.3, 3.79, 30.7], [-2.16, 4.05, 27.2], [-9.35, 2.8, 27.39], [-0.28, 9.79, 46.41], [-7.34, 8.76, 46.51], [-7.34, 8.77, 43.49], [-0.3, 9.76, 43.42], [-0.28, 9.77, 40.19], [-7.33, 8.77, 40.19], [-7.33, 8.77, 37.02], [-0.28, 9.77, 37.02], [-0.28, 9.77, 33.84], [-7.33, 8.77, 33.84], [-7.32, 8.79, 30.77], [-0.3, 9.76, 30.77], [-0.22, 9.83, 27.32], [-7.55, 8.74, 26.62]], "relaxed_positions_A": [[-2.42, 4.96, 7.25], [-0.1, 9.94, 7.25], [-2.82, 7.79, 7.51], [-4.73, 2.81, 7.51], [-1.25, 3.78, 8.27], [-1.27, 8.76, 8.28], [-3.48, 6.2, 8.45], [-4.07, 1.21, 8.45], [-2.14, 2.09, 8.86], [-0.37, 7.07, 8.86], [-2.44, 4.78, 9.75], [-5.11, 9.77, 9.75], [-9.98, 4.8, 9.57], [-2.61, 9.78, 9.57], [-4.61, 2.19, 10.21], [-2.94, 7.17, 10.21], [-1.17, 6.12, 10.72], [-1.35, 1.14, 10.73], [-3.74, 3.84, 11.11], [-3.81, 8.82, 11.11], [-0.59, 7.86, 11.6], [-1.93, 2.87, 11.6], [-4.99, 5.19, 12.15], [-2.56, 0.21, 12.15], [-2.47, 5.25, 12.32], [-0.05, 0.27, 12.32], [-3.18, 7.89, 12.9], [-4.37, 2.9, 12.9], [-1.23, 3.84, 13.37], [-1.29, 8.82, 13.37], [-3.81, 6.13, 13.73], [-3.75, 1.15, 13.73], [-1.86, 2.08, 14.19], [-0.66, 7.07, 14.19], [-2.53, 4.75, 14.79], [-5.02, 9.73, 14.79], [-0.01, 4.75, 14.91], [-2.51, 9.73, 14.91], [-4.37, 2.08, 15.51], [-3.18, 7.07, 15.51], [-1.29, 6.13, 15.97], [-1.23, 1.15, 15.97], [-3.75, 3.84, 16.34], [-3.81, 8.82, 16.34], [-0.66, 7.89, 16.8], [-1.86, 2.9, 16.8], [-5.02, 5.22, 17.4], [-2.53, 0.23, 17.4], [-2.51, 5.22, 17.52], [-0.01, 0.23, 17.52], [-3.18, 7.89, 18.12], [-4.37, 2.9, 18.12], [-1.23, 3.84, 18.58], [-1.29, 8.82, 18.58], [-3.81, 6.13, 18.95], [-3.75, 1.15, 18.95], [-1.86, 2.08, 19.41], [-0.66, 7.07, 19.41], [-2.57, 4.72, 19.99], [-4.99, 9.71, 19.99], [-0.04, 4.75, 20.14], [-2.48, 9.74, 20.16], [-4.42, 2.1, 20.72], [-3.14, 7.07, 20.72], [-1.31, 6.11, 21.18], [-1.23, 1.13, 21.2], [-3.87, 3.85, 21.59], [-3.77, 8.81, 21.58], [-0.42, 7.76, 22.07], [-2.05, 2.8, 22.05], [-5.09, 5.24, 22.77], [-2.49, 0.18, 22.71], [-2.58, 5.17, 22.61], [-10.03, 0.2, 22.63], [-2.94, 7.81, 23.4], [-4.61, 2.92, 23.38], [-1.4, 3.75, 23.78], [-1.11, 8.74, 23.77], [-3.75, 6.09, 24.16], [-3.75, 1.27, 24.03], [-2.15, 2.2, 24.72], [-0.4, 7.17, 24.71], [-2.33, 4.97, 25.1], [-5.15, 0.34, 25.1], [-7.45, 4.96, 7.25], [-5.14, 9.94, 7.25], [-7.86, 7.79, 7.51], [-9.77, 2.81, 7.51], [-6.29, 3.78, 8.27], [-6.31, 8.76, 8.28], [-8.52, 6.2, 8.45], [-9.11, 1.21, 8.45], [-7.18, 2.09, 8.86], [-5.41, 7.07, 8.86], [-7.48, 4.78, 9.75], [-0.08, 9.77, 9.75], [-4.94, 4.8, 9.57], [-7.64, 9.78, 9.57], [-9.65, 2.19, 10.21], [-7.98, 7.17, 10.21], [-6.2, 6.12, 10.72], [-6.39, 1.14, 10.73], [-8.78, 3.84, 11.11], [-8.85, 8.82, 11.11], [-5.63, 7.86, 11.6], [-6.97, 2.87, 11.6], [-10.03, 5.19, 12.15], [-7.6, 0.21, 12.15], [-7.5, 5.25, 12.32], [-5.09, 0.27, 12.32], [-8.22, 7.89, 12.9], [-9.41, 2.9, 12.9], [-6.27, 3.84, 13.37], [-6.33, 8.82, 13.37], [-8.84, 6.13, 13.73], [-8.79, 1.15, 13.73], [-6.89, 2.08, 14.19], [-5.7, 7.07, 14.19], [-7.57, 4.75, 14.79], [-10.06, 9.73, 14.79], [-5.05, 4.75, 14.91], [-7.54, 9.73, 14.91], [-9.41, 2.08, 15.51], [-8.22, 7.07, 15.51], [-6.33, 6.13, 15.97], [-6.27, 1.15, 15.97], [-8.79, 3.84, 16.34], [-8.84, 8.82, 16.34], [-5.7, 7.89, 16.8], [-6.89, 2.9, 16.8], [-10.06, 5.22, 17.4], [-7.57, 0.23, 17.4], [-7.54, 5.22, 17.52], [-5.05, 0.23, 17.52], [-8.22, 7.89, 18.12], [-9.41, 2.9, 18.12], [-6.27, 3.84, 18.58], [-6.33, 8.82, 18.58], [-8.84, 6.13, 18.95], [-8.79, 1.15, 18.95], [-6.89, 2.08, 19.41], [-5.7, 7.07, 19.41], [-7.6, 4.73, 19.98], [-10.03, 9.71, 19.99], [-5.08, 4.78, 20.17], [-7.5, 9.77, 20.16], [-9.45, 2.08, 20.72], [-8.17, 7.1, 20.7], [-6.33, 6.18, 21.22], [-6.26, 1.17, 21.24], [-8.81, 3.83, 21.53], [-8.73, 8.87, 21.57], [-5.59, 7.86, 22.06], [-6.98, 2.89, 22.06], [-0.06, 5.14, 22.64], [-7.54, 0.31, 22.75], [-7.6, 5.21, 22.59], [-4.99, 0.21, 22.63], [-7.97, 7.92, 23.32], [-9.59, 2.85, 23.37], [-6.54, 3.87, 23.92], [-6.13, 8.84, 23.94], [-8.94, 6.3, 23.89], [-8.87, 1.2, 24.19], [-7.2, 2.2, 24.73], [-5.19, 7.35, 24.72], [-7.94, 5.06, 25.05], [-0.19, 0.01, 25.11], [-8.32, 5.76, 46.38], [-5.31, 4.73, 46.49], [-5.31, 4.74, 43.46], [-8.34, 5.73, 43.4], [-8.32, 5.74, 40.17], [-5.3, 4.74, 40.17], [-5.3, 4.74, 36.99], [-8.32, 5.74, 36.99], [-8.32, 5.74, 33.81], [-5.3, 4.74, 33.81], [-5.28, 4.69, 30.78], [-8.31, 5.73, 30.69], [-7.93, 5.38, 27.26], [-5.17, 4.46, 26.55], [-4.29, 7.75, 46.38], [-1.28, 6.72, 46.49], [-1.28, 6.73, 43.46], [-4.31, 7.72, 43.4], [-4.29, 7.73, 40.17], [-1.27, 6.73, 40.17], [-1.27, 6.73, 36.99], [-4.29, 7.73, 36.99], [-4.29, 7.73, 33.81], [-1.27, 6.73, 33.81], [-1.2, 6.74, 30.64], [-4.3, 7.72, 30.68], [-4.11, 7.79, 27.68], [-1.27, 6.78, 27.68], [-6.3, 1.77, 46.38], [-3.3, 0.74, 46.49], [-3.29, 0.75, 43.46], [-6.32, 1.74, 43.4], [-6.31, 1.75, 40.17], [-3.29, 0.75, 40.17], [-3.29, 0.75, 36.99], [-6.31, 1.75, 36.99], [-6.31, 1.75, 33.81], [-3.29, 0.75, 33.81], [-3.23, 0.8, 30.63], [-6.32, 1.74, 30.61], [-6.1, 1.36, 26.89], [-3.19, 0.62, 27.57], [-2.27, 3.76, 46.38], [-9.34, 2.74, 46.49], [-9.34, 2.75, 43.46], [-2.29, 3.73, 43.4], [-2.28, 3.74, 40.17], [-9.33, 2.75, 40.17], [-9.33, 2.75, 36.99], [-2.28, 3.74, 36.99], [-2.28, 3.74, 33.81], [-9.33, 2.75, 33.81], [-9.28, 2.74, 30.67], [-2.29, 3.74, 30.63], [-2.16, 3.93, 27.33], [-9.43, 2.75, 27.14], [-0.26, 9.74, 46.38], [-7.33, 8.72, 46.49], [-7.32, 8.73, 43.46], [-0.28, 9.72, 43.4], [-0.26, 9.73, 40.17], [-7.32, 8.73, 40.17], [-7.32, 8.73, 36.99], [-0.26, 9.73, 36.99], [-0.26, 9.73, 33.81], [-7.32, 8.73, 33.81], [-7.31, 8.75, 30.76], [-0.25, 9.73, 30.71], [-0.16, 9.75, 27.35], [-7.51, 8.64, 26.68]], "largest_force_eV_per_A": 0.036}, "notes_on_the_results": {"warnings": ["HfO₂'s bare levels, and so the dipole, are those of its partly filled plane, and may be far from a real surface's. So may the line-up, where the crystals hardly bond.", "Over the whole zone, and with spin–orbit coupling, HSE06 leaves SnTe next to no gap, so it has no band edges to line up."], "why_null": "Values of hse06_gap_eV, bare_ionisation_energy_eV, bare_electron_affinity_eV, valence_offset_eV, conduction_offset_eV and alignment that aren't known to be sound are left out."}, "run_times": ["structure search with the learned potential PET-MAD and D3 (238 atoms): 509 s on 16 vCPUs (AMD EPYC).", "r²SCAN+rVV10 potentials and edges of a bulk crystal in our DFT code, 2 runs (2 to 24 atoms): 4 to 12 s each on 16 vCPUs (AMD EPYC, Intel Xeon).", "HSE06 band edges of a bulk crystal in our DFT code (24 atoms): 25 s on 60 vCPUs (AMD EPYC).", "HSE06 band edges of a bulk crystal in our DFT code (2 atoms): 4 s on 16 vCPUs (AMD EPYC).", "r²SCAN+rVV10 relaxation of a slab in our DFT code, 3 runs (70 to 238 atoms): 55 to 3,348 s each on 16 vCPUs (Intel Xeon).", "r²SCAN+rVV10 single point of a slab in our DFT code, 3 runs (70 to 238 atoms): 60 to 897 s each on 16 vCPUs (AMD EPYC, Intel Xeon).", "HSE06 band edges of HfO₂, at listed points and over the zone, in our DFT code (24 atoms): 34 s on 16 vCPUs (AMD EPYC).", "HSE06 band edges of SnTe, at listed points and over the zone, in our DFT code (2 atoms): 7 s on 16 vCPUs (AMD EPYC).", "HSE06 band edges of SnTe over the zone, without and with spin–orbit coupling, each started from r²SCAN, in our DFT code (2 atoms): 16 s on 16 vCPUs (Intel Xeon)."]}